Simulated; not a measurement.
{"material": "amorphous Si₇₄Al₂₆ oxynitride with 35% N", "family": "silicate, aluminate and oxynitride glasses", "design": {"Al": 26, "Mg": 0, "Sr": 0, "La": 0, "Y": 0, "Sc": 0, "Ta": 0, "Ti": 0, "nitrogen": 35}, "nominal_atomic_percent": {"Si": 28.55, "Al": 10.03, "O": 39.92, "N": 21.49}, "method": "One small cell of this glass, which a learned potential quenched from the melt. r²SCAN in the DFT code relaxed the atoms without spin, in a cell whose volume the potential had set, and HSE06 was run on the result. A gap lies between a cell's highest filled and lowest empty levels at Γ, so tail and defect states count. The formation energy is from the elements' crystals and O₂ and N₂ molecules, with no correction. The quench is many orders of magnitude faster than any real melt's, and the glass has no hydrogen or pores, so a deposited film may be denser or lighter. This composition may crystallise, unmix or lose nitrogen when it is really melted.", "check_against_measurements": "None of these values has been checked against measurements.", "atoms_in_the_cell": {"Al": 8, "N": 18, "O": 33, "Si": 24}, "shows_crystalline_order": false, "formation_energy_ev_per_atom": -2.195, "r2scan_gap_ev": 3.981, "hse06_gap_ev": 4.91, "relaxation": {"converged": true, "steps": 7, "energy_change_ev": -0.103, "largest_force_left_ev_per_angstrom": 0.019}, "structure_from_the_learned_potential": {"cubic_cell_side_angstrom": 10.113, "positions_angstrom": {"Al": [[0.993, 7.773, 0.56], [8.21, 5.485, 6.309], [6.374, 9.31, 9.479], [2.324, 4.419, 3.553], [8.866, 2.937, 6.346], [1.417, 0.923, 0.645], [5.733, 4.414, 5.402], [8.445, 1.488, 3.326]], "N": [[8.178, 2.253, 9.757], [8.182, 9.646, 9.27], [4.532, 7.16, 1.482], [8.769, 5.479, 4.332], [4.325, 4.29, 6.718], [6.953, 7.312, 10.047], [5.72, 2.722, 0.997], [9.585, 2.563, 4.464], [9.751, 4.447, 6.958], [2.104, 6.305, 7.501], [7.159, 7.694, 2.785], [6.995, 6.435, 7.464], [0.152, 7.724, 9.0], [0.667, 0.965, 9.004], [4.515, 6.008, 9.062], [8.19, 3.289, 2.316], [10.018, 8.03, 3.606], [1.948, 6.203, 0.824]], "O": [[0.061, 4.147, 0.344], [0.138, 1.836, 1.498], [5.487, 0.093, 0.537], [0.526, 4.668, 2.75], [1.948, 9.281, 7.39], [7.31, 3.864, 6.066], [1.054, 1.354, 6.252], [9.782, 6.926, 6.22], [6.201, 5.917, 4.706], [6.42, 5.299, 1.836], [2.493, 8.148, 3.262], [4.533, 7.053, 6.605], [2.567, 3.834, 1.823], [3.511, 5.688, 3.618], [5.601, 2.373, 8.324], [8.679, 10.051, 2.61], [6.997, 1.261, 4.23], [1.282, 5.703, 4.967], [4.655, 1.18, 2.952], [1.211, 9.359, 1.476], [4.835, 7.995, 3.944], [5.715, 8.924, 7.943], [3.139, 1.696, 7.682], [5.719, 3.448, 3.712], [4.884, 1.959, 5.681], [9.259, 7.851, 1.133], [8.662, 1.488, 7.261], [2.202, 2.941, 4.457], [6.782, 8.305, 5.561], [3.124, 1.243, 0.807], [6.838, 4.517, 9.392], [1.246, 0.436, 3.842], [2.691, 8.042, 9.535]], "Si": [[4.665, 1.29, 1.278], [8.664, 8.459, 2.599], [4.42, 2.593, 7.166], [9.215, 2.889, 0.829], [1.722, 0.81, 7.633], [6.32, 5.996, 8.958], [6.55, 2.908, 9.557], [6.304, 7.451, 4.268], [1.348, 4.674, 1.22], [3.494, 6.729, 0.174], [0.775, 5.616, 6.624], [1.224, 9.098, 3.142], [6.436, 3.74, 2.182], [9.275, 4.087, 3.548], [6.269, 6.897, 1.523], [3.828, 5.818, 7.429], [3.77, 7.171, 3.08], [1.653, 7.883, 8.187], [5.505, 1.791, 4.182], [8.73, 8.103, 9.636], [6.011, 7.746, 6.905], [8.993, 1.002, 8.769], [9.998, 6.616, 4.572], [1.085, 1.832, 4.72]]}}, "structure_relaxed_by_dft": {"cubic_cell_side_angstrom": 10.113, "positions_angstrom": {"Al": [[1.01, 7.776, 0.553], [8.248, 5.465, 6.349], [6.357, 9.315, 9.478], [2.302, 4.443, 3.586], [8.879, 2.919, 6.361], [1.412, 0.938, 0.636], [5.757, 4.418, 5.408], [8.461, 1.481, 3.31]], "N": [[8.174, 2.253, 9.752], [8.173, 9.641, 9.264], [4.53, 7.167, 1.478], [8.772, 5.487, 4.399], [4.343, 4.283, 6.714], [6.956, 7.301, 10.042], [5.704, 2.728, 0.988], [9.578, 2.573, 4.46], [9.772, 4.433, 6.951], [2.124, 6.306, 7.489], [7.156, 7.692, 2.79], [7.003, 6.429, 7.463], [0.169, 7.757, 9.006], [0.661, 0.967, 8.999], [4.515, 6.006, 9.046], [8.188, 3.298, 2.318], [10.029, 8.021, 3.598], [1.945, 6.2, 0.842]], "O": [[0.059, 4.154, 0.35], [0.123, 1.84, 1.492], [5.492, 0.091, 0.554], [0.492, 4.712, 2.777], [1.961, 9.286, 7.384], [7.325, 3.862, 6.077], [1.027, 1.359, 6.262], [9.833, 6.921, 6.226], [6.164, 5.913, 4.684], [6.409, 5.302, 1.833], [2.49, 8.16, 3.288], [4.548, 7.042, 6.573], [2.516, 3.817, 1.86], [3.501, 5.699, 3.588], [5.601, 2.356, 8.326], [8.679, 10.034, 2.6], [6.998, 1.247, 4.194], [1.299, 5.681, 4.956], [4.641, 1.173, 2.956], [1.21, 9.365, 1.483], [4.83, 8.02, 3.947], [5.695, 8.909, 7.953], [3.132, 1.701, 7.671], [5.722, 3.445, 3.704], [4.92, 1.956, 5.676], [9.257, 7.844, 1.123], [8.635, 1.463, 7.261], [2.191, 2.956, 4.483], [6.787, 8.291, 5.564], [3.124, 1.243, 0.789], [6.836, 4.506, 9.366], [1.25, 0.453, 3.85], [2.688, 8.037, 9.537]], "Si": [[4.66, 1.282, 1.284], [8.668, 8.442, 2.591], [4.424, 2.58, 7.156], [9.205, 2.902, 0.828], [1.718, 0.809, 7.629], [6.321, 5.989, 8.955], [6.544, 2.907, 9.552], [6.291, 7.452, 4.273], [1.324, 4.683, 1.256], [3.498, 6.713, 0.167], [0.792, 5.605, 6.624], [1.228, 9.114, 3.146], [6.427, 3.74, 2.174], [9.248, 4.112, 3.562], [6.272, 6.908, 1.518], [3.846, 5.821, 7.406], [3.768, 7.188, 3.077], [1.667, 7.884, 8.175], [5.514, 1.784, 4.17], [8.735, 8.106, 9.626], [6.014, 7.742, 6.908], [8.993, 0.995, 8.761], [10.026, 6.612, 4.578], [1.074, 1.847, 4.728]]}}, "run_times": ["a learned potential's quench at 7 K/ps in LAMMPS, 4 melts to a run, 4 runs (399 to 402 atoms): 3,073 to 5,787 s each on 4 vCPUs (AMD EPYC, Intel Xeon).", "a learned potential's quench of 6 small cells in LAMMPS (83 atoms): 258 s on 4 vCPUs (AMD EPYC).", "r²SCAN relaxation, 6 runs (78 to 83 atoms): 13 to 26 s each on 16 vCPUs (AMD EPYC, Intel Xeon).", "r²SCAN single point, 6 runs (78 to 83 atoms): 6 to 13 s each on 16 vCPUs (AMD EPYC, Intel Xeon).", "HSE06 single point, 6 runs (78 to 83 atoms): 13 to 21 s each on 16 vCPUs (AMD EPYC, Intel Xeon)."]}